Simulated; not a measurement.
{"property": "nucleation of a metal on a surface: a small cluster, flat against heaped", "metal": "Ti", "atoms": 5, "substrate": "bare MgO(100)", "series": ["Ti clusters on bare MgO(100), by the number of atoms", "Clusters of 5 atoms on bare MgO(100), by the metal", "Clusters of 5 Ti atoms, by the substrate"], "slab": "The slab was cut from the bulk crystal, with 3 planes, of which the lowest is held. Its back is bare and relaxed. Its cell has 96 atoms.", "method": "Plane-wave PAW DFT, with a dipole correction, a 2×2 k-mesh shifted off Γ and 0.03 eV of Gaussian smearing, from which the energies are extrapolated to none. r²SCAN+rVV10 (cutoff 570 eV) chose the structures. PBEsol (510 eV) and rev-vdW-DF2 (510 eV) relaxed those again wherever they give a value, with no wider search. All are on r²SCAN+rVV10's lattice. In the DFT code each final energy had a search for lower electronic states with collinear spins, which doesn't try every magnetic order. There is no spin–orbit, zero-point or thermal term, and no vibrations were calculated. The free atom is in each method's lowest state, which needn't be the real atom's.", "search": "The learned potentials PET-MAD-S v1.6.0 and PET-OMat-S v1.0.0 (with D3) and a third one relaxed 470 random, grown and altered starts, and any that split or came within 4.3 Å of its periodic image was dropped. r²SCAN+rVV10 at 450 eV on a 1×1 k-mesh shifted off Γ began to relax 21 of their low structures, and went on with 5, of which 2 had the full settings. A potential also chose some of the relaxations' steps, but every structure here ends on DFT's own forces (at most 0.06 eV/Å, or 0.08 in the other relaxed methods).", "definitions": "A cluster is heaped if an atom sits on top of others, or stands over 1.2 Å above one and clearly further from the slab, so an upright one counts. Any other is called flat, and can be tilted, puckered or even three-dimensional. Either may be a saddle. One under which a bond of the slab has parted counts apart, as reacted. Reactions, alloying and defects weren't searched for. But for their difference, the energies are of the lower of flat and heaped, and a positive binding is a gain.", "known_errors": "This method missed our own marks against measurements. In r²SCAN+rVV10, dimers' binding on metals had a median error of 47% (0.09 eV; always guessing the measured median gives 34%), too strong in 6 of 14, with the right sign in 10 of 11 changes over 0.1 eV. Lone atoms' binding, nearly all on metals, had a median error of 26% (0.53 eV; always guessing the measured median gives 15%), too strong in 21 of 26, with the right sign in 48 of 62 changes over 0.1 eV. Whether the flat cluster of six is the lower gave the observed wetting in 50 of 59 pairs, and wrongly said 'wets' in 9 and 'does not wet' in 0, while guessing that metals alone are wetted gets 50. No nitride, silica or passivated face was among these. A search of twice the effort from another seed, on 25 random pairs of this sort, ended over 0.1 eV lower for 8 of 129 structures and as much higher for 1 (by at most 1.2 eV, or 11% of that one's binding against free atoms). It found 6 forms that the first hadn't, and missed 3. With a denser mesh (and a metal one layer thicker) or a wider sheet, the binding per atom of 12 clusters of four against free atoms moved by at most 0.09 eV (2%). Heaped less flat moved by at most 0.11 eV (10% of its mean size), but for one case whose new search missed the lowest heap, by 2.0 eV.", "energies_eV": {"heaped less flat, for the whole cluster (positive if flat is lower)": {"r²SCAN+rVV10": -0.96, "PBEsol": -1.32, "rev-vdW-DF2": -1.26}, "binding per atom, against lone adatoms": {"r²SCAN+rVV10": 1.42, "PBEsol": 1.97, "rev-vdW-DF2": 1.74}, "binding of the last atom, against a lone adatom": {"r²SCAN+rVV10": 1.92, "PBEsol": 2.68, "rev-vdW-DF2": 2.45}, "energy per atom over the bulk metal": {"r²SCAN+rVV10": 1.92, "PBEsol": 1.93, "rev-vdW-DF2": 1.87}, "binding per atom, against free atoms": {"r²SCAN+rVV10": 2.95, "PBEsol": 3.89, "rev-vdW-DF2": 3.51}, "binding against two clusters, of 3 and 2 atoms": {"r²SCAN+rVV10": 3.01, "PBEsol": 3.62, "rev-vdW-DF2": 3.36}}, "agreement_on_the_sign": {"heaped less flat, for the whole cluster (positive if flat is lower)": "all 3 methods agree", "binding per atom, against lone adatoms": "all 3 methods agree"}, "structures_in_r²SCAN+rVV10": {"surface_cell_ang": [[11.87, 0.0], [0.0, 11.87]], "flat": {"shape": "planar", "raised_atoms": 0, "distances_between_neighbours_ang": [2.42, 2.42, 2.52, 2.58, 2.66, 2.98, 3.51], "each_atom's_nearest_in_the_slab_ang": ["O 2.18", "O 2.01", "O 2.19", "O 1.97", "O 2.12"], "heights_over_the_clean_slab's_highest_atom_but_H_ang": [2.23, 1.98, 2.19, 2.05, 2.17], "largest_move_of_a_slab_atom_but_H_ang": 0.18, "bader_charge_e": 0.15, "atoms'_Hirshfeld_moments_muB": [2.0, 0.3, -1.1, 1.0, 1.4], "moment_of_the_cell_muB": 4.0, "highest_filled_and_lowest_empty_level_on_the_mesh_from_the_vacuum_eV": [-3.37, -2.84], "binding_within_the_cluster_lifted_off_and_frozen_eV": 7.71, "binding_of_that_frozen_cluster_to_the_slab_eV": 6.1, "distance_to_its_periodic_image_ang": 6.9, "atoms_from_its_middle_ang": ["Ti 3.08 0.95 0.11", "Ti 0.69 1.25 -0.14", "Ti 0.34 -1.24 0.06", "Ti -2.20 -1.68 -0.07", "Ti -1.91 0.72 0.05"], "nearest_slab_atoms_ang": ["O -2.37 -1.84 -2.03", "O 0.64 1.30 -2.15", "O -2.34 1.20 -1.97", "O 3.65 1.17 -1.99", "O 0.66 -1.79 -2.04", "Mg -0.81 -0.28 -2.22", "Mg 2.18 -0.38 -2.15", "Mg 2.17 2.79 -2.10", "Mg -0.80 -3.38 -2.03", "Mg -0.87 2.80 -2.12", "Mg -3.93 -0.29 -2.05", "Mg -3.87 -3.33 -2.16", "Mg 5.11 -0.34 -2.12"]}, "heaped": {"shape": "three-dimensional", "raised_atoms": 1, "distances_between_neighbours_ang": [2.39, 2.39, 2.52, 2.52, 2.54, 2.61, 2.84, 3.0, 3.0], "each_atom's_nearest_in_the_slab_ang": ["O 2.13", "O 2.02", "O 2.25", "Mg 4.42", "O 2.02"], "heights_over_the_clean_slab's_highest_atom_but_H_ang": [2.15, 2.09, 2.2, 4.32, 2.09], "largest_move_of_a_slab_atom_but_H_ang": 0.16, "bader_charge_e": 0.11, "atoms'_Hirshfeld_moments_muB": [1.2, 0.6, 0.0, 1.7, 0.6], "moment_of_the_cell_muB": 4.0, "highest_filled_and_lowest_empty_level_on_the_mesh_from_the_vacuum_eV": [-3.32, -2.77], "binding_within_the_cluster_lifted_off_and_frozen_eV": 9.55, "binding_of_that_frozen_cluster_to_the_slab_eV": 5.22, "distance_to_its_periodic_image_ang": 9.4, "atoms_from_its_middle_ang": ["Ti -1.04 1.04 -0.42", "Ti -1.37 -1.46 -0.48", "Ti 0.97 -0.97 -0.37", "Ti -0.02 0.02 1.75", "Ti 1.46 1.37 -0.48"], "nearest_slab_atoms_ang": ["O -1.54 -1.59 -2.48", "O 1.59 1.54 -2.48", "O -1.49 1.49 -2.45", "O 1.51 -1.51 -2.49", "Mg 0.02 -0.02 -2.67", "Mg 3.09 -0.04 -2.52", "Mg 0.04 -3.09 -2.52", "Mg -3.07 -0.02 -2.51", "Mg 0.02 3.07 -2.51", "Mg 3.06 3.02 -2.62", "Mg -3.02 -3.06 -2.62"]}}, "lone_adatom": {"binding_against_the_free_atom_eV": {"r²SCAN+rVV10": 1.53, "PBEsol": 1.93, "rev-vdW-DF2": 1.78}, "in_r²SCAN+rVV10": {"each_atom's_nearest_in_the_slab_ang": ["O 1.94"], "heights_over_the_clean_slab's_highest_atom_but_H_ang": [2.18], "largest_move_of_a_slab_atom_but_H_ang": 0.24, "bader_charge_e": 0.05, "atoms'_Hirshfeld_moments_muB": [1.9], "moment_of_the_cell_muB": 2.0, "highest_filled_and_lowest_empty_level_on_the_mesh_from_the_vacuum_eV": [-3.33, -1.78]}}, "free_atom's_unpaired_electrons": {"r²SCAN+rVV10": 4.0, "PBEsol": 4.0, "rev-vdW-DF2": 3.5, "HSE06+D3(BJ)": 2.0}, "bulk_metal_cohesive_energy_eV": {"r²SCAN+rVV10": 4.88, "PBEsol": 5.82, "rev-vdW-DF2": 5.38}, "clean_slab_in_r²SCAN+rVV10": {"band_edges_from_the_vacuum_on_a_2x2_mesh_through_Gamma_eV": [-5.46, -1.36]}, "other_runs": "Those of the lone adatom, the clean slab and the other references are in this pair's record of two atoms, and each smaller cluster's in its own.", "run_times": ["relaxations with a learned potential, and not DFT, 5 runs (101 atoms): 1 to 25 s each on one shared H100.", "search for a cluster's structures on the learned potential PET-MAD-S v1.6.0 (101 atoms): 631 s on 8 vCPUs (Intel Xeon).", "search for a cluster's structures on the learned potential PET-OMat-S v1.0.0 (101 atoms): 610 s on 8 vCPUs (Intel Xeon).", "r²SCAN+rVV10 points of a first look at a cluster, in the DFT code, 13 runs (101 atoms): 203 to 1,178 s each on 8 vCPUs (AMD EPYC, AMD EPYC 9755, Intel Xeon).", "r²SCAN+rVV10 points of a first look at a cluster (first steps chosen on PET-MAD-S v1.6.0, corrected to them), in the DFT code, 3 runs (101 atoms): 435 to 2,627 s each on 8 vCPUs (Intel Xeon).", "r²SCAN+rVV10 points of a first look at a cluster (first steps chosen on PET-OMat-S v1.0.0, corrected to them), in the DFT code, 5 runs (101 atoms): 220 to 860 s each on 8 vCPUs (AMD EPYC, Intel Xeon).", "r²SCAN+rVV10 points that relax a cluster, in the DFT code, 3 runs (101 atoms): 506 to 3,429 s each on 8 vCPUs (AMD EPYC, Intel Xeon).", "r²SCAN+rVV10 points that relax a cluster (first steps chosen on PET-MAD-S v1.6.0, corrected to them), in the DFT code, 2 runs (101 atoms): 298 to 361 s each on 8 vCPUs (AMD EPYC, Intel Xeon).", "r²SCAN+rVV10 points that relax a cluster, with the search for lower states, in the DFT code (101 atoms): 2,462 s on 16 vCPUs (Intel Xeon 6975P-C).", "r²SCAN+rVV10 points that relax a cluster, with the search for lower states (first steps chosen on PET-MAD-S v1.6.0, corrected to them), in the DFT code (101 atoms): 1,439 s on 16 vCPUs (AMD EPYC).", "PBEsol points that relax a cluster, with the search for lower states, in the DFT code (101 atoms): 2,188 s on 16 vCPUs (AMD EPYC 9755).", "rev-vdW-DF2 points that relax a cluster, with the search for lower states, in the DFT code (101 atoms): 3,703 s on 16 vCPUs (Intel Xeon).", "r²SCAN+rVV10 single points of a cluster lifted off its slab, with the search for lower states, in the DFT code, 2 runs (5 atoms): 1,631 to 1,982 s each on 8 vCPUs (AMD EPYC 9755).", "PBEsol points that relax a cluster, with the search for lower states (first steps chosen on PET-MAD-S v1.6.0, corrected to them), in the DFT code (101 atoms): 285 s on 16 vCPUs (AMD EPYC).", "rev-vdW-DF2 points that relax a cluster, with the search for lower states (first steps chosen on PET-MAD-S v1.6.0, corrected to them), in the DFT code (101 atoms): 1,365 s on 16 vCPUs (Intel Xeon)."]}